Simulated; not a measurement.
{"property": "segregation of a dopant, solute or vacancy to a planar fault", "host": "W", "host_structure": "bcc", "fault": "coherent twin boundary on (1 1 2)", "guest": "Be on a site of W", "series": ["Guests on sites of W at the coherent twin boundary on (1 1 2) in bcc W"], "definition": "A segregation energy is that of the cell with the guest at a site, less that with it at the reference, 9.1 Å from the fault's middle. A negative one means that the fault binds the guest. The crystal is mirrored across the boundary.", "method": "r²SCAN, with plane waves and PAW, in a fixed periodic cell of 168 sites, in which the faults lie 18 Å apart and the guest 9.0 Å from its images. The learned potential PET-MAD, which knows no charge, relaxed 15 starts, with the guest or its neighbours pushed off each site. r²SCAN relaxed every atom, from each ideal site, keeping each start's symmetry, with each grain's centre held sideways, and also the joint centre of the two twin planes. The plane waves faded out smoothly about a cutoff of 330 eV, with Gaussian smearing of 0.2 eV, and energies are taken to zero width. It was relaxed on 4×4×1 k-points, and its energy is on 7×7×2. The DFT code's search for lower electronic states ran on each final structure, on the coarser mesh, and included magnetic ones. PBEsol and RPBE repeated the main sites as single points on r²SCAN's structures, at 330 and 330 eV. The structures were scaled by 0.995 for PBEsol and 1.009 for RPBE, which brings the pure host to that functional's own volume. There is no spin–orbit coupling, and no vibration or temperature. Neighbours are listed out to 3.35 Å, or to 1.22 times the nearest one's distance if that is more.", "known_errors": "These segregation energies haven't been checked against measurements. Wider or longer cells, or denser k-meshes, moved the energies of ten substitutional solutes in nonmagnetic elemental metals by 0.005 eV (5%) on average, and at most by 0.02. Larger cells weren't tried in compounds. A search with three times the starts and no symmetry changed one of 13 cases drawn at random, none of them an interstitial, by over 0.01 eV. That was Ni in TiN, by 0.06, which can leave its site in several directions. A metal's expansion is an estimate, corrected by the finer mesh's stress and a guessed stiffness, and can differ by 0.05 Å from its relaxed structure's.", "segregation_energy_on_the_site_nearest_the_fault's_middle_eV": {"r2SCAN": 0.215, "PBEsol": 0.244, "RPBE": 0.238}, "agreement": "The methods agree on the sign. They span 0.029, or 12% of their mean size.", "lowest_site_near_the_fault": {"height_ang": -1.37, "segregation_energy_eV": {"r2SCAN": -0.348, "PBEsol": -0.264, "RPBE": -0.281}}, "sites": [{"height_ang": 0.0, "segregation_energy_eV": {"r2SCAN": 0.215, "PBEsol": 0.244, "RPBE": 0.238}, "r2SCAN": {"without_the_guest": {"neighbours_ang": "2 W at 2.744, 6 W at 2.787, 4 W at 3.190, 2 W at 3.215", "bader_charge_e": 0.02}, "neighbours_ang": "1 W at 2.721, 1 W at 2.739, 2 W at 2.752, 4 W at 2.767, 4 W at 3.145, 2 W at 3.199", "move_off_the_site_ang": 0.02, "bader_charge_e": 1.12, "segregation_on_the_coarser_mesh_eV": 0.198}}, {"height_ang": -1.37, "segregation_energy_eV": {"r2SCAN": -0.348, "PBEsol": -0.264, "RPBE": -0.281}, "r2SCAN": {"without_the_guest": {"neighbours_ang": "1 W at 2.721, 2 W at 2.729, 3 W at 2.743, 2 W at 2.788, 1 W at 3.154, 2 W at 3.161, 2 W at 3.190", "bader_charge_e": -0.02}, "neighbours_ang": "1 W at 2.614, 2 W at 2.683, 2 W at 2.710, 1 W at 2.759, 2 W at 2.815, 1 W at 3.015, 2 W at 3.064, 2 W at 3.218", "move_off_the_site_ang": 0.1, "bader_charge_e": 1.02, "segregation_on_the_coarser_mesh_eV": -0.375}}, {"height_ang": -2.63, "segregation_energy_eV": {"r2SCAN": 0.118}, "r2SCAN": {"without_the_guest": {"neighbours_ang": "2 W at 2.729, 3 W at 2.743, 2 W at 2.752, 1 W at 2.785, 4 W at 3.163, 1 W at 3.172, 1 W at 3.215", "bader_charge_e": 0.0}, "neighbours_ang": "1 W at 2.710, 3 W at 2.731, 2 W at 2.746, 1 W at 2.766, 1 W at 2.781, 1 W at 3.090, 2 W at 3.109, 2 W at 3.116, 1 W at 3.224", "move_off_the_site_ang": 0.04, "bader_charge_e": 0.99, "segregation_on_the_coarser_mesh_eV": 0.092}}, {"height_ang": -7.81, "segregation_energy_eV": {"r2SCAN": 0.021}, "r2SCAN": {"without_the_guest": {"neighbours_ang": "7 W at 2.745, 1 W at 2.749, 6 W at 3.170", "bader_charge_e": 0.0}, "neighbours_ang": "2 W at 2.736, 6 W at 2.745, 2 W at 3.118, 4 W at 3.125", "move_off_the_site_ang": 0.0, "bader_charge_e": 1.03, "segregation_on_the_coarser_mesh_eV": 0.023}}, {"height_ang": -9.11, "role": "the reference", "stands_at_eV": 0.0, "r2SCAN": {"without_the_guest": {"neighbours_ang": "8 W at 2.745, 6 W at 3.169", "bader_charge_e": 0.0}, "neighbours_ang": "2 W at 2.735, 6 W at 2.745, 2 W at 3.117, 4 W at 3.125", "move_off_the_site_ang": 0.0, "bader_charge_e": 1.04}}], "relaxation_volume_at_the_reference_from_the_cell's_pressure_r2SCAN_ang3": -4.6, "clean_fault_r2SCAN": {"energy_mJ_per_m2": 827, "expansion_along_the_normal_ang": 0.09, "volume_for_each_site_ang3": 16.0}, "perfect_crystal_r2SCAN": {"space_group": "Im-3m (229)", "unstrained_cell_to_which_the_indices_refer": {"a_ang": 3.169, "b_ang": 3.169, "c_ang": 3.169, "alpha": 90.0, "beta": 90.0, "gamma": 90.0}, "bulk_modulus_at_fixed_shape_and_sites_GPa": 319}, "structures_r2SCAN": {"about": "The atoms are those nearest the guest, in Å from it, with z along the fault's normal.", "cell_ang": [[0.0, -8.963, 0.0], [8.233, 4.482, 0.0], [0.0, 0.0, 36.425]], "at_a_height_of_0.0_ang": ["Be 0.000 0.000 0.000", "W 2.721 0.000 0.000", "W -2.739 0.000 0.000", "W -0.870 0.000 -2.611", "W -0.870 0.000 2.611", "W 0.943 -2.223 -1.351", "W 0.943 -2.223 1.351", "W 0.943 2.223 -1.351", "W 0.943 2.223 1.351", "W -1.777 2.219 -1.345", "W -1.777 2.219 1.345", "W -1.777 -2.219 -1.345", "W -1.777 -2.219 1.345", "W 1.843 0.000 -2.615", "W 1.843 0.000 2.615", "W -3.630 0.000 -2.626", "W -3.630 0.000 2.626", "W 0.012 4.482 0.000", "W 0.041 -2.243 -3.927", "W 0.041 -2.243 3.927", "W 0.041 2.243 -3.927", "W 0.041 2.243 3.927", "W 3.692 -2.235 -1.365", "W 3.692 -2.235 1.365", "W 3.692 2.235 -1.365", "W 3.692 2.235 1.365"], "at_the_reference": ["Be 0.000 0.000 0.000", "W -0.913 0.000 -2.579", "W 0.913 0.000 2.579", "W 2.743 0.000 0.000", "W -2.743 0.000 0.000", "W -0.915 2.246 1.288", "W 0.915 2.246 -1.288", "W -0.915 -2.246 1.288", "W 0.915 -2.246 -1.288", "W -1.800 0.000 2.545", "W 1.800 0.000 -2.545", "W -1.807 2.209 -1.272", "W 1.807 2.209 1.272", "W -1.807 -2.209 -1.272", "W 1.807 -2.209 1.272", "W 0.005 2.242 3.872", "W -0.005 2.242 -3.872", "W 0.005 -2.242 3.872", "W -0.005 -2.242 -3.872", "W -3.653 -2.239 1.292", "W 3.653 2.239 -1.292", "W -3.653 2.239 1.292", "W 3.653 -2.239 -1.292", "W 3.665 0.000 2.578", "W -3.665 0.000 -2.578", "W 0.000 -4.482 0.000"]}, "run_times": ["r²SCAN relaxation of the perfect crystal, in the DFT code (1 atoms): 11 s on 8 vCPUs (AMD EPYC).", "a search of a boundary's structures on the learned potential PET-MAD (28 atoms): 39 s on 16 vCPUs (Intel Xeon).", "r²SCAN relaxation of a fault, with single points of it and of the perfect crystal, in the DFT code (28 atoms): 978 s on 16 vCPUs (AMD EPYC).", "a search of a guest's sites and forms on the learned potential PET-MAD (168 atoms): 85 s on 16 vCPUs (AMD EPYC).", "r²SCAN runs of the wide cell without a guest, in the DFT code, 2 runs (168 atoms): 276 to 742 s each on 16 vCPUs (AMD EPYC, AMD EPYC 9755).", "r²SCAN relaxation and single point of a guest at one site, in the DFT code, 5 runs (168 atoms): 1,725 to 2,952 s each on 32 vCPUs (AMD EPYC 9755).", "PBEsol search for the perfect crystal's volume, in the DFT code (1 atoms): 5 s on 8 vCPUs (AMD EPYC).", "PBEsol single points on r²SCAN's structures, in the DFT code, 3 runs (168 atoms): 962 to 1,309 s each on 16 vCPUs (AMD EPYC, Intel Xeon).", "RPBE search for the perfect crystal's volume, in the DFT code (1 atoms): 5 s on 8 vCPUs (AMD EPYC).", "RPBE single points on r²SCAN's structures, in the DFT code, 3 runs (168 atoms): 1,690 to 2,374 s each on 16 vCPUs (AMD EPYC 9755, Intel Xeon Platinum 8488C)."]}